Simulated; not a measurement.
{"material": "P6₃/mmc V₂AlC(0001) on Pm-3m SrTiO₃(110)", "family": "metals on semiconductors and insulators", "design": {"substrate": "SrTiO3", "film": "V2AlC", "fit": 1}, "method": "One abrupt interface between two stoichiometric slabs in vacuum, at 0 K, with the film strained to the substrate. Indices are on the axes of each space group's standard setting. Each crystal was relaxed beforehand in r²SCAN+rVV10 in VASP. The learned potential PET-MAD ranked its faces and endings, and with D3 chose the arrangement, and but for magnetic metals and some other magnets set the film's thinning and inner displacements and each slab's far face, which DFT holds as they are. r²SCAN+rVV10 in our DFT code (PAW, 480 eV, dipole correction) relaxed up to 6 Å on each side of the interface, and the same atoms of each slab alone, for up to three pairs of endings. The values are those of the pair with the highest work of separation less the cost of its two cuts, which is the potential's less what the bare slabs gain in DFT. Band edges are those of the unstrained bulk crystals in HSE06, plus any spin–orbit shift from r²SCAN in VASP, lined up by the atoms' potentials in each slab's middle, and followed to the interface along any field there.", "check_against_measurements": {"summary": "The barriers were compared with published measurements on 249 pairs, whatever face was measured and with a pair's two barriers related by its measured gap, and were 0.45 eV off for electrons and 0.53 for holes (root mean square), with the largest misses on wide gaps. Their differences between two substrates under one metal beat predicting none, though for electrons only narrowly without the gaps of over 5 eV, but those between two metals on one substrate didn't: they were 0.44 eV off against 0.38, though 70% of those measured at 0.2 eV or more had the right sign. The works were compared with those of 62 pairs, mostly from liquid drops on ceramics or glass and then raised by 28% (the median by which the solid metals' calculated surface energies exceed their liquids' measured surface tensions), and were 0.76 J/m² too high on average, most of all on nitrides, SiC and diamond, and their differences were worse than predicting none (1.04 against 0.54 J/m²). The dipole is unchecked. Where two metals' barriers were calculated to differ by 0.65 eV or more, the measured difference was typically a third of that, so a ranking of metals is the calculation's, and may not hold in real contacts. The 25 electron barriers that were calculated at 0.6 eV or less, with 1.5 eV or more for holes, were 0.5 eV too low on average. About a fifth of the library was added after this comparison: most of its magnets, ordered alloys and semimetals, every crystal of over 24 atoms, and those with Pr, Nd or a noble gas. Eleven electron barriers with those metals, seven of them Cr's, were then 0.77 eV off, or 0.43 without Cr on BN, which was 2.2 eV too low. Three more were stopped unfinished.", "properties": {"electron barrier": {"bar": "missed, with an error in a change of substrate of 0.63 eV, against a bar of 0.40 and 1.31 for predicting no change", "least_change_taken_as_resolved": "0.65 eV"}, "hole barrier": {"bar": "missed, with an error in a change of substrate of 0.80 eV, against a bar of 0.40 and 1.71 for predicting no change", "least_change_taken_as_resolved": "0.8 eV"}}, "failed": {"a barrier's change between two metals on one substrate": "an error of 0.44 eV, against a bar of 0.40 and 0.38 for predicting no change", "work of separation": "an error in a change of 1.04 J/m², against a bar of 0.45 and 0.54 for predicting no change"}}, "known_limit": "Against measurements of liquid metals on crystals with a gap, this method's works of separation did worse than predicting no change. They are those of ideal, clean faces, and can be many times the measured ones, above all on diamond, SiC and nitrides.", "warnings": ["Nothing tests how far the two crystals would react in time, or whether this interface could be grown. Other faces, endings or oxygen contents can give very different values."], "caution": "Some of these results are doubtful; see the notes after them.", "substrate": {"formula": "SrTiO3", "space_group": "Pm-3m", "lattice_lengths_A": [3.902, 3.902, 3.902], "face": "(110)", "cells_in_the_ending": 1, "outer_planes_before_relaxing": "O, SrTiO at 1.4 Å, O₂ at 2.8 Å (the cut goes through a plane of O₂, and leaves it partly filled, with O)", "on_the_relaxed_bare_face": "each element's outermost atom lies at a depth of 0.0 Å for O, 1.0 Å for Sr and 1.1 Å for Ti", "hse06_gap_eV": 3.34, "r2scan_rvv10_gap_without_spin_orbit_coupling_eV": 2.27, "spin_orbit_coupling_included": true, "bare_ionisation_energy_eV": 7.15, "bare_electron_affinity_eV": 3.82}, "film": {"formula": "V2AlC", "space_group": "P6_3/mmc", "lattice_lengths_A": [2.88, 2.88, 13.097], "face": "(0001)", "cells_in_the_ending": 1, "outer_planes_before_relaxing": "V, C at 1.1 Å, V at 2.3 Å", "on_the_relaxed_bare_face": "each element's outermost atom lies at a depth of 0.0 Å for V, 1.0 Å for C and 4.4 Å for Al", "note": "The lattice lengths are the unstrained crystal's, and the bare levels the strained film's.", "bare_work_function_eV": 4.87}, "fit": "12 cells of V₂AlC(0001) on 4 of SrTiO₃(110), with [11-20] along [1-10], in 86.1 Å² and 236 atoms; the film is strained by +4.3% and −4.2% in the plane and +0.1% along its normal", "values": {"electron_barrier_eV": 0.08, "hole_barrier_eV": 3.25, "work_of_separation_J_per_m2": 2.46, "shortest_distance_across_A": 1.95, "interface_dipole_eV": 0.98}, "standard_errors": {"electron_barrier_eV": 0.2, "hole_barrier_eV": 0.2, "interface_dipole_eV": 0.2}, "definitions": {"electron_barrier_eV": "The substrate's conduction edge less the Fermi level.", "hole_barrier_eV": "The Fermi level less the substrate's valence edge.", "work_of_separation_J_per_m2": "The energy to part the interface into two relaxed slabs, with the film still strained.", "shortest_distance_across_A": "The shortest distance between an atom of the substrate and one of the film.", "interface_dipole_eV": "How far joining raises the film's levels against the substrate's, from where a common vacuum level puts them.", "standard_errors": "Rough allowances for tied endings, a field in a slab, charge in r²SCAN's bands or a semimetal's gap on the k-mesh. They aren't statistical, and leave out the method's own error."}, "search": ["the learned potential PET-MAD, with D3's dispersion, relaxed 32 placings of 2 pairs of endings, and has a work of separation of 3.14 J/m² for this one", "SrTiO₃ ends, before relaxing and in one cell of its face, in O, SrTiO at 1.4 Å, O₂ at 2.8 Å (the cut goes through a plane of O₂, and leaves it partly filled, with O)", "V₂AlC ends, before relaxing and in one cell of its face, in V, C at 1.1 Å, V at 2.3 Å"], "other_endings": [], "bonding": "shortest distance across 1.95 Å (V–O, the film's atom first); contacts within 1.17 times their covalent radii and 0.7 Å of both atoms' shortest: V–O 19.7 per nm² at 1.95–2.42 Å, V–Ti 1.2 per nm² at 2.69 Å", "structure": {"cell_A": [[0.0, 5.518, 0.0], [-15.608, 0.0, 0.0], [0.0, 0.0, 44.8]], "symbols": "O Sr Ti O O O Sr Ti O O O Sr Ti O O O Sr Ti O O O Sr Ti O O O Sr Ti O O O Sr Ti O O O Sr Ti O O O Sr Ti O O O Sr Ti O O O Sr Ti O O O Sr Ti O O O Sr Ti O O O Sr Ti O O O Sr Ti O O O Sr Ti O O O Sr Ti O O O Sr Ti O O O Sr Ti O O O Sr Ti O O O Sr Ti O O O Sr Ti O O O Sr Ti O O O Sr Ti O O O Sr Ti O O O Sr Ti O O O Sr Ti O O O Sr Ti O O Al V C V Al V C V Al V C V Al V C V Al V C V Al V C V Al V C V Al V C V Al V C V Al V C V Al V C V Al V C V Al V C V Al V C V Al V C V Al V C V Al V C V Al V C V Al V C V Al V C V Al V C V Al V C V Al V C V Al V C V", "substrate_atoms": 140, "positions_from_the_learned_potential_A": [[-9.75, 4.44, 6.79], [-11.7, 0.07, 7.87], [-9.75, 3.03, 7.82], [-11.7, 2.6, 7.69], [-9.75, 1.2, 9.11], [-9.76, 3.96, 9.37], [-11.7, 2.79, 10.64], [-9.75, 0.07, 10.59], [-11.71, 5.5, 10.6], [-9.76, 4.14, 11.99], [-9.76, 1.38, 11.99], [-11.71, 0.0, 13.37], [-9.76, 2.76, 13.37], [-11.71, 2.76, 13.37], [-9.76, 1.38, 14.75], [-9.76, 4.14, 14.75], [-11.71, 2.76, 16.13], [-9.76, 0.0, 16.13], [-11.71, 0.0, 16.13], [-9.76, 4.14, 17.51], [-9.76, 1.38, 17.51], [-11.71, 0.0, 18.89], [-9.76, 2.76, 18.89], [-11.71, 2.76, 18.89], [-9.76, 1.34, 20.28], [-9.75, 4.09, 20.34], [-11.71, 2.75, 21.55], [-9.77, 0.0, 21.63], [-11.74, 5.47, 21.64], [-9.81, 4.15, 23.18], [-9.88, 1.39, 23.04], [-11.69, 5.45, 24.15], [-9.74, 2.73, 24.45], [-11.69, 2.97, 24.88], [-9.94, 0.81, 25.73], [-5.85, 4.44, 6.79], [-7.8, 0.07, 7.87], [-5.85, 3.03, 7.82], [-7.8, 2.6, 7.69], [-5.85, 1.2, 9.11], [-5.85, 3.96, 9.37], [-7.8, 2.79, 10.64], [-5.85, 0.07, 10.59], [-7.8, 5.5, 10.6], [-5.85, 4.14, 11.99], [-5.85, 1.38, 11.99], [-7.8, 0.0, 13.37], [-5.85, 2.76, 13.37], [-7.8, 2.76, 13.37], [-5.85, 1.38, 14.75], [-5.85, 4.14, 14.75], [-7.8, 2.76, 16.13], [-5.85, 0.0, 16.13], [-7.8, 0.0, 16.13], [-5.85, 4.14, 17.51], [-5.85, 1.38, 17.51], [-7.8, 0.0, 18.89], [-5.85, 2.76, 18.89], [-7.8, 2.76, 18.89], [-5.86, 1.43, 20.34], [-5.83, 4.19, 20.26], [-7.81, 2.76, 21.6], [-5.85, 5.51, 21.64], [-7.8, 5.5, 21.71], [-5.71, 4.1, 22.99], [-5.82, 1.34, 23.17], [-7.82, 0.0, 24.22], [-5.93, 2.79, 24.42], [-7.8, 2.76, 24.25], [-5.74, 4.59, 25.65], [-1.95, 4.44, 6.79], [-3.9, 0.07, 7.87], [-1.95, 3.03, 7.82], [-3.9, 2.6, 7.69], [-1.95, 1.2, 9.11], [-1.95, 3.96, 9.37], [-3.9, 2.79, 10.64], [-1.95, 0.07, 10.59], [-3.9, 5.5, 10.6], [-1.95, 4.14, 11.99], [-1.95, 1.38, 11.99], [-3.9, 0.0, 13.37], [-1.95, 2.76, 13.37], [-3.9, 2.76, 13.37], [-1.95, 1.38, 14.75], [-1.95, 4.14, 14.75], [-3.9, 2.76, 16.13], [-1.95, 0.0, 16.13], [-3.9, 0.0, 16.13], [-1.95, 4.14, 17.51], [-1.95, 1.38, 17.51], [-3.9, 0.0, 18.89], [-1.95, 2.76, 18.89], [-3.9, 2.76, 18.89], [-1.91, 1.44, 20.37], [-1.95, 4.18, 20.3], [-3.92, 2.77, 21.54], [-1.94, 5.5, 21.63], [-3.86, 0.09, 21.66], [-1.92, 4.11, 23.1], [-1.84, 1.42, 23.31], [-3.93, 0.06, 24.17], [-2.18, 2.8, 24.54], [-3.95, 2.52, 24.88], [-2.18, 4.67, 25.74], [-13.65, 4.44, 6.79], [-15.61, 0.07, 7.87], [-13.66, 3.03, 7.82], [-15.61, 2.6, 7.69], [-13.66, 1.2, 9.11], [-13.66, 3.96, 9.37], [-15.61, 2.79, 10.64], [-13.66, 0.07, 10.59], [-15.61, 5.5, 10.6], [-13.66, 4.14, 11.99], [-13.66, 1.38, 11.99], [0.0, 0.0, 13.37], [-13.66, 2.76, 13.37], [0.0, 2.76, 13.37], [-13.66, 1.38, 14.75], [-13.66, 4.14, 14.75], [0.0, 2.76, 16.13], [-13.66, 0.0, 16.13], [0.0, 0.0, 16.13], [-13.66, 4.14, 17.51], [-13.66, 1.38, 17.51], [0.0, 0.0, 18.89], [-13.66, 2.76, 18.89], [0.0, 2.76, 18.89], [-13.66, 1.35, 20.3], [-13.69, 4.1, 20.35], [-15.61, 2.75, 21.58], [-13.67, 5.51, 21.63], [-0.0, 0.0, 21.7], [-13.69, 4.13, 23.22], [-13.7, 1.46, 23.09], [-15.59, 5.47, 24.24], [-13.53, 2.71, 24.54], [-15.02, 3.41, 25.62], [-13.45, 0.81, 25.66], [-7.39, 2.02, 38.01], [-6.51, 0.64, 35.81], [-5.63, 2.02, 34.68], [-7.36, 2.02, 33.55], [-6.46, 0.64, 31.4], [-7.39, 2.03, 29.24], [-5.63, 2.02, 28.14], [-6.38, 0.58, 27.05], [-9.99, 3.4, 38.01], [-9.11, 2.02, 35.81], [-8.23, 3.4, 34.68], [-9.96, 3.4, 33.55], [-9.06, 2.02, 31.4], [-9.96, 3.42, 29.25], [-8.25, 3.43, 28.09], [-9.17, 2.0, 27.08], [-7.39, 4.78, 38.01], [-6.51, 3.4, 35.81], [-5.63, 4.78, 34.68], [-7.36, 4.78, 33.55], [-6.46, 3.4, 31.4], [-7.4, 4.78, 29.28], [-5.64, 4.78, 28.27], [-6.47, 3.45, 27.08], [-9.99, 0.64, 38.01], [-9.11, 4.78, 35.81], [-8.23, 0.64, 34.68], [-9.96, 0.64, 33.55], [-9.06, 4.78, 31.4], [-9.96, 0.65, 29.28], [-8.2, 0.64, 28.1], [-9.23, 4.84, 27.03], [-12.59, 2.02, 38.01], [-11.71, 0.64, 35.81], [-10.84, 2.02, 34.68], [-12.56, 2.02, 33.55], [-11.66, 0.64, 31.4], [-12.56, 2.04, 29.27], [-10.87, 2.04, 28.14], [-11.77, 0.67, 27.06], [-15.2, 3.4, 38.01], [-14.31, 2.02, 35.81], [-13.44, 3.4, 34.68], [-15.17, 3.4, 33.55], [-14.26, 2.02, 31.4], [-15.2, 3.4, 29.24], [-13.44, 3.4, 28.13], [-14.29, 2.0, 27.03], [-12.59, 4.78, 38.01], [-11.71, 3.4, 35.81], [-10.84, 4.78, 34.68], [-12.56, 4.78, 33.55], [-11.66, 3.4, 31.4], [-12.56, 4.77, 29.27], [-10.88, 4.79, 28.13], [-11.7, 3.39, 26.94], [-15.2, 0.64, 38.01], [-14.31, 4.78, 35.81], [-13.44, 0.64, 34.68], [-15.17, 0.64, 33.55], [-14.26, 4.78, 31.4], [-15.19, 0.64, 29.23], [-13.44, 0.64, 28.24], [-14.21, 4.8, 27.01], [-2.19, 2.02, 38.01], [-1.3, 0.64, 35.81], [-0.43, 2.02, 34.68], [-2.16, 2.02, 33.55], [-1.25, 0.64, 31.4], [-2.15, 2.02, 29.23], [-0.44, 1.99, 28.09], [-1.44, 0.59, 27.03], [-4.79, 3.4, 38.01], [-3.91, 2.02, 35.81], [-3.03, 3.4, 34.68], [-4.76, 3.4, 33.55], [-3.86, 2.02, 31.4], [-4.74, 3.38, 29.28], [-3.04, 3.39, 28.11], [-3.94, 2.05, 26.94], [-2.19, 4.78, 38.01], [-1.3, 3.4, 35.81], [-0.43, 4.78, 34.68], [-2.16, 4.78, 33.55], [-1.25, 3.4, 31.4], [-2.15, 4.76, 29.25], [-0.41, 4.78, 28.08], [-1.29, 3.38, 26.98], [-4.79, 0.64, 38.01], [-3.91, 4.78, 35.81], [-3.03, 0.64, 34.68], [-4.76, 0.64, 33.55], [-3.86, 4.78, 31.4], [-4.74, 0.66, 29.28], [-3.08, 0.64, 28.12], [-3.96, 4.76, 27.06]], "relaxed_positions_A": [[-9.75, 4.44, 6.79], [-11.7, 0.07, 7.87], [-9.75, 3.03, 7.82], [-11.7, 2.6, 7.69], [-9.75, 1.2, 9.11], [-9.76, 3.96, 9.37], [-11.7, 2.79, 10.64], [-9.75, 0.07, 10.59], [-11.71, 5.5, 10.6], [-9.76, 4.14, 11.99], [-9.76, 1.38, 11.99], [-11.71, 0.0, 13.37], [-9.76, 2.76, 13.37], [-11.71, 2.76, 13.37], [-9.76, 1.38, 14.75], [-9.76, 4.14, 14.75], [-11.71, 2.76, 16.13], [-9.76, 0.0, 16.13], [-11.71, 0.0, 16.13], [-9.76, 4.14, 17.51], [-9.76, 1.38, 17.51], [-11.71, 0.0, 18.89], [-9.76, 2.76, 18.89], [-11.71, 2.76, 18.89], [-9.76, 1.34, 20.27], [-9.76, 4.08, 20.36], [-11.72, 2.75, 21.56], [-9.77, -0.0, 21.62], [-11.74, 5.49, 21.65], [-9.82, 4.17, 23.21], [-9.88, 1.41, 23.03], [-11.7, 5.48, 24.18], [-9.74, 2.72, 24.42], [-11.68, 2.94, 24.88], [-9.86, 0.85, 25.71], [-5.85, 4.44, 6.79], [-7.8, 0.07, 7.87], [-5.85, 3.03, 7.82], [-7.8, 2.6, 7.69], [-5.85, 1.2, 9.11], [-5.85, 3.96, 9.37], [-7.8, 2.79, 10.64], [-5.85, 0.07, 10.59], [-7.8, 5.5, 10.6], [-5.85, 4.14, 11.99], [-5.85, 1.38, 11.99], [-7.8, 0.0, 13.37], [-5.85, 2.76, 13.37], [-7.8, 2.76, 13.37], [-5.85, 1.38, 14.75], [-5.85, 4.14, 14.75], [-7.8, 2.76, 16.13], [-5.85, 0.0, 16.13], [-7.8, 0.0, 16.13], [-5.85, 4.14, 17.51], [-5.85, 1.38, 17.51], [-7.8, 0.0, 18.89], [-5.85, 2.76, 18.89], [-7.8, 2.76, 18.89], [-5.86, 1.45, 20.36], [-5.83, 4.19, 20.26], [-7.82, 2.76, 21.59], [-5.84, 5.52, 21.62], [-7.8, 5.5, 21.71], [-5.68, 4.09, 23.0], [-5.82, 1.33, 23.2], [-7.82, 0.0, 24.22], [-5.92, 2.81, 24.38], [-7.8, 2.8, 24.24], [-5.79, 4.59, 25.67], [-1.95, 4.44, 6.79], [-3.9, 0.07, 7.87], [-1.95, 3.03, 7.82], [-3.9, 2.6, 7.69], [-1.95, 1.2, 9.11], [-1.95, 3.96, 9.37], [-3.9, 2.79, 10.64], [-1.95, 0.07, 10.59], [-3.9, 5.5, 10.6], [-1.95, 4.14, 11.99], [-1.95, 1.38, 11.99], [-3.9, 0.0, 13.37], [-1.95, 2.76, 13.37], [-3.9, 2.76, 13.37], [-1.95, 1.38, 14.75], [-1.95, 4.14, 14.75], [-3.9, 2.76, 16.13], [-1.95, 0.0, 16.13], [-3.9, 0.0, 16.13], [-1.95, 4.14, 17.51], [-1.95, 1.38, 17.51], [-3.9, 0.0, 18.89], [-1.95, 2.76, 18.89], [-3.9, 2.76, 18.89], [-1.91, 1.45, 20.38], [-1.96, 4.19, 20.29], [-3.9, 2.78, 21.54], [-1.93, 5.51, 21.63], [-3.86, 0.1, 21.67], [-1.94, 4.11, 23.09], [-1.83, 1.42, 23.33], [-3.92, 0.04, 24.19], [-2.18, 2.83, 24.55], [-3.97, 2.55, 24.86], [-2.15, 4.63, 25.73], [-13.65, 4.44, 6.79], [-15.61, 0.07, 7.87], [-13.66, 3.03, 7.82], [-15.61, 2.6, 7.69], [-13.66, 1.2, 9.11], [-13.66, 3.96, 9.37], [-15.61, 2.79, 10.64], [-13.66, 0.07, 10.59], [-15.61, 5.5, 10.6], [-13.66, 4.14, 11.99], [-13.66, 1.38, 11.99], [0.0, 0.0, 13.37], [-13.66, 2.76, 13.37], [0.0, 2.76, 13.37], [-13.66, 1.38, 14.75], [-13.66, 4.14, 14.75], [0.0, 2.76, 16.13], [-13.66, 0.0, 16.13], [0.0, 0.0, 16.13], [-13.66, 4.14, 17.51], [-13.66, 1.38, 17.51], [0.0, 0.0, 18.89], [-13.66, 2.76, 18.89], [0.0, 2.76, 18.89], [-13.67, 1.35, 20.29], [-13.68, 4.1, 20.35], [-15.6, 2.75, 21.58], [-13.67, 5.51, 21.63], [0.0, -0.0, 21.7], [-13.68, 4.13, 23.25], [-13.7, 1.47, 23.1], [-15.59, 5.48, 24.25], [-13.53, 2.71, 24.56], [-15.07, 3.4, 25.64], [-13.51, 0.81, 25.66], [-7.38, 2.01, 38.06], [-6.49, 0.63, 35.85], [-5.62, 2.01, 34.73], [-7.35, 2.01, 33.6], [-6.44, 0.63, 31.45], [-7.38, 2.02, 29.29], [-5.63, 2.01, 28.16], [-6.43, 0.56, 27.08], [-9.98, 3.39, 38.06], [-9.09, 2.01, 35.85], [-8.22, 3.39, 34.73], [-9.95, 3.39, 33.6], [-9.04, 2.01, 31.45], [-9.97, 3.41, 29.29], [-8.25, 3.42, 28.15], [-9.14, 2.0, 27.11], [-7.38, 4.77, 38.06], [-6.49, 3.39, 35.85], [-5.62, 4.77, 34.73], [-7.35, 4.77, 33.6], [-6.44, 3.39, 31.45], [-7.39, 4.77, 29.32], [-5.66, 4.76, 28.29], [-6.5, 3.42, 27.1], [-9.98, 0.63, 38.06], [-9.09, 4.77, 35.85], [-8.22, 0.63, 34.73], [-9.95, 0.63, 33.6], [-9.04, 4.77, 31.45], [-9.96, 0.63, 29.31], [-8.21, 0.63, 28.15], [-9.21, 4.83, 27.09], [-12.58, 2.01, 38.06], [-11.7, 0.63, 35.85], [-10.82, 2.01, 34.73], [-12.55, 2.01, 33.6], [-11.64, 0.63, 31.45], [-12.57, 2.03, 29.3], [-10.86, 2.03, 28.16], [-11.83, 0.66, 27.12], [-15.18, 3.39, 38.06], [-14.3, 2.01, 35.85], [-13.42, 3.39, 34.73], [-15.15, 3.39, 33.6], [-14.25, 2.01, 31.45], [-15.18, 3.38, 29.29], [-13.44, 3.38, 28.15], [-14.31, 1.99, 27.05], [-12.58, 4.77, 38.06], [-11.7, 3.39, 35.85], [-10.82, 4.77, 34.73], [-12.55, 4.77, 33.6], [-11.64, 3.39, 31.45], [-12.58, 4.75, 29.3], [-10.9, 4.78, 28.15], [-11.74, 3.37, 26.98], [-15.18, 0.63, 38.06], [-14.3, 4.77, 35.85], [-13.42, 0.63, 34.73], [-15.15, 0.63, 33.6], [-14.25, 4.77, 31.45], [-15.19, 0.62, 29.28], [-13.46, 0.63, 28.28], [-14.24, 4.79, 27.03], [-2.17, 2.01, 38.06], [-1.29, 0.63, 35.85], [-0.42, 2.01, 34.73], [-2.14, 2.01, 33.6], [-1.24, 0.63, 31.45], [-2.15, 2.0, 29.26], [-0.44, 1.97, 28.15], [-1.42, 0.55, 27.08], [-4.78, 3.39, 38.06], [-3.89, 2.01, 35.85], [-3.02, 3.39, 34.73], [-4.75, 3.39, 33.6], [-3.84, 2.01, 31.45], [-4.74, 3.36, 29.31], [-3.04, 3.36, 28.15], [-3.95, 2.03, 27.0], [-2.17, 4.77, 38.06], [-1.29, 3.39, 35.85], [-0.42, 4.77, 34.73], [-2.14, 4.77, 33.6], [-1.24, 3.39, 31.45], [-2.15, 4.75, 29.29], [-0.42, 4.76, 28.15], [-1.26, 3.37, 27.01], [-4.78, 0.63, 38.06], [-3.89, 4.77, 35.85], [-3.02, 0.63, 34.73], [-4.75, 0.63, 33.6], [-3.84, 4.77, 31.45], [-4.75, 0.65, 29.31], [-3.09, 0.63, 28.15], [-4.0, 4.75, 27.13]], "largest_force_eV_per_A": 0.036}, "notes_on_the_results": {"warnings": ["SrTiO₃'s bare levels, and so the dipole, are those of its partly filled plane, and may be far from a real surface's. So may the line-up, where the crystals hardly bond.", "The Fermi level has reached r²SCAN's own conduction band, whose carriers hold it back, so the barriers are less sure. The edges are read just behind the relaxed atoms.", "The joined cell has rearranged, moving an atom of O in SrTiO₃ by 2.2 Å, and another search could end elsewhere.", "The crystals have begun to react or mix, and the values include that. These atoms have lost at least half of their shortest bonds to their own crystal, and are bonded to the other: 1 O of SrTiO₃ (from Ti to V).", "Alone, the slab of SrTiO₃ has rearranged, moving an atom of O by 2.5 Å, much as in the joined cell. Its bare levels are that slab's, and the work is measured against it."]}, "run_times": ["structure search with the learned potential PET-MAD and D3 (236 atoms): 1,105 s on 16 vCPUs (AMD EPYC).", "r²SCAN+rVV10 potentials and edges of a bulk crystal in our DFT code (5 atoms): 4 s on 16 vCPUs (AMD EPYC).", "HSE06 band edges of a bulk crystal in our DFT code (5 atoms): 5 s on 16 vCPUs (Intel Xeon).", "r²SCAN+rVV10 relaxation of a slab in our DFT code, 3 runs (96 to 236 atoms): 55 to 1,583 s each on 16 vCPUs (AMD EPYC).", "r²SCAN+rVV10 single point of a slab in our DFT code (236 atoms): 309 s on 60 vCPUs (Intel Xeon).", "r²SCAN+rVV10 single point of a slab in our DFT code, 2 runs (96 to 140 atoms): 27 to 159 s each on 16 vCPUs (AMD EPYC)."]}